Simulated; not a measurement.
{"material": "amorphous Ge₃₆Sb₆Te₅₈", "family": "chalcogenide glasses", "design": {"Ge": 36, "As": 0, "Sb": 6, "Si": 0, "Ga": 0, "chalcogens": {"Te": 100}}, "nominal_atomic_percent": {"Ge": 36, "Sb": 6, "Te": 58.0}, "method": "One small cell of this glass, which a learned potential quenched from the melt. r²SCAN-D3 in the DFT code relaxed the atoms without spin, in a cell whose volume the potential had set, and HSE06 was run on the result. A gap lies between a cell's highest filled and lowest empty levels at Γ. The gap without tail states leaves about four orbitals per hundred atoms out of each band. The formation energy is from the elements' crystals, with no correction. The quench is many orders of magnitude faster than any real melt's, and the glass has no hydrogen or pores, so a deposited film may be denser or lighter. This composition may crystallise or unmix when it is really melted. In tests r²SCAN-D3 lowered the potential's resting cells by 20 to 75 meV/atom, so the potential's structures are approximate.", "check_against_measurements": "None of these values has been checked against measurements.", "atoms_in_the_cell": {"Ge": 29, "Sb": 4, "Te": 46}, "shows_crystalline_order": false, "formation_energy_ev_per_atom": 0.044, "r2scan_gap_ev": 0.264, "r2scan_gap_without_tail_states_ev": 0.949, "hse06_gap_ev": 0.44, "hse06_gap_without_tail_states_ev": 1.22, "relaxation": {"converged": true, "steps": 18, "energy_change_ev": -2.459, "largest_force_left_ev_per_angstrom": 0.048}, "structure_from_the_learned_potential": {"cubic_cell_side_angstrom": 13.633, "positions_angstrom": {"Ge": [[0.915, 0.72, 5.82], [9.626, 0.233, 3.72], [9.827, 1.115, 0.645], [5.194, 10.799, 13.335], [11.563, 8.257, 0.356], [12.973, 0.364, 11.74], [1.402, 11.567, 0.981], [5.736, 1.777, 13.109], [4.375, 0.688, 9.74], [6.752, 13.451, 6.642], [1.387, 9.929, 5.982], [13.273, 4.4, 9.76], [10.678, 10.035, 5.568], [7.883, 8.753, 1.097], [7.871, 5.196, 12.632], [4.005, 12.959, 12.384], [10.339, 11.293, 12.305], [13.582, 2.22, 2.526], [7.26, 4.192, 6.858], [10.814, 6.412, 7.778], [7.627, 8.71, 7.128], [9.965, 2.321, 5.24], [13.399, 4.331, 5.709], [13.553, 7.522, 3.72], [12.27, 4.189, 13.467], [2.966, 4.39, 11.216], [8.42, 0.465, 10.557], [4.679, 11.576, 6.633], [9.092, 4.291, 10.58]], "Sb": [[5.47, 6.488, 13.009], [4.395, 9.193, 3.163], [4.058, 8.678, 9.712], [6.037, 3.327, 3.444]], "Te": [[6.58, 12.312, 9.42], [6.972, 9.131, 12.163], [7.851, 13.118, 13.049], [4.997, 8.801, 6.933], [2.937, 11.922, 8.7], [11.646, 5.996, 4.627], [13.241, 13.52, 3.569], [3.114, 9.27, 0.577], [0.957, 5.98, 11.541], [11.916, 12.826, 0.334], [1.496, 11.947, 11.892], [3.905, 3.997, 0.031], [6.095, 6.845, 2.209], [1.603, 3.643, 3.955], [11.437, 9.1, 7.945], [6.883, 0.618, 3.833], [0.734, 2.344, 0.023], [8.029, 6.335, 8.32], [3.011, 11.651, 4.508], [10.274, 10.047, 1.775], [8.795, 10.288, 8.867], [12.332, 2.212, 6.812], [8.491, 1.95, 7.549], [11.119, 6.114, 10.497], [9.817, 12.471, 6.031], [1.385, 8.581, 8.933], [4.355, 1.197, 6.974], [0.34, 12.269, 7.536], [0.127, 7.058, 1.189], [3.301, 13.48, 1.267], [11.001, 12.748, 10.088], [10.692, 2.432, 11.943], [4.675, 3.963, 6.382], [12.943, 10.062, 4.074], [8.628, 8.647, 4.734], [11.205, 3.26, 2.266], [6.349, 2.57, 10.581], [7.653, 3.231, 0.813], [2.274, 7.35, 4.785], [8.383, 4.562, 4.477], [2.065, 2.258, 10.039], [0.806, 5.709, 7.665], [4.732, 5.834, 9.863], [6.434, 11.028, 2.071], [9.677, 6.397, 0.536], [12.174, 9.312, 11.732]]}}, "structure_relaxed_by_dft": {"cubic_cell_side_angstrom": 13.633, "positions_angstrom": {"Ge": [[0.777, 1.014, 5.816], [9.617, 0.166, 3.483], [10.016, 1.227, 0.545], [5.224, 10.734, 13.529], [11.011, 8.464, 0.412], [13.48, 0.237, 11.737], [1.565, 11.477, 1.085], [5.722, 1.83, 13.317], [4.48, 0.839, 9.936], [6.671, 13.229, 6.617], [1.017, 9.816, 6.024], [13.39, 4.499, 9.785], [10.551, 9.939, 5.466], [7.799, 8.811, 1.596], [7.985, 5.324, 12.906], [4.155, 12.966, 12.585], [10.354, 11.767, 12.285], [0.059, 2.117, 2.337], [7.522, 4.15, 7.079], [11.251, 6.439, 7.78], [7.47, 8.697, 7.071], [9.834, 2.085, 5.158], [13.59, 4.604, 5.616], [13.356, 7.63, 3.442], [12.352, 3.976, 13.219], [3.113, 4.387, 11.38], [8.428, 0.512, 10.588], [4.611, 11.154, 6.233], [9.093, 4.515, 10.678]], "Sb": [[5.53, 6.488, 13.33], [4.236, 8.971, 3.217], [4.311, 8.454, 9.572], [6.106, 3.377, 3.539]], "Te": [[6.478, 12.235, 9.336], [7.034, 9.059, 12.538], [8.008, 12.869, 12.955], [4.818, 8.353, 6.642], [3.035, 12.148, 8.21], [11.621, 6.063, 4.59], [13.343, 13.559, 3.613], [3.137, 9.177, 0.594], [0.987, 5.726, 11.816], [12.142, 12.869, 0.211], [1.735, 11.82, 11.959], [3.989, 3.944, 0.194], [5.932, 6.571, 2.59], [1.548, 3.88, 3.57], [11.442, 9.137, 7.807], [6.867, 0.604, 3.602], [0.831, 2.152, 13.419], [8.178, 6.481, 8.341], [2.661, 11.363, 4.426], [10.013, 10.478, 1.703], [8.705, 10.532, 8.795], [12.132, 2.543, 6.563], [8.543, 1.62, 7.525], [11.308, 6.172, 10.611], [10.007, 12.497, 5.886], [1.616, 8.642, 9.458], [4.277, 1.124, 7.057], [0.325, 12.482, 7.421], [13.442, 7.665, 0.862], [3.406, 13.429, 1.448], [10.746, 12.552, 9.76], [10.594, 2.363, 11.63], [4.974, 3.943, 6.334], [12.741, 10.129, 3.968], [8.479, 8.549, 4.619], [11.374, 3.21, 2.109], [6.38, 2.54, 10.776], [7.809, 3.191, 0.851], [2.031, 7.347, 4.527], [8.603, 4.463, 4.586], [2.19, 2.333, 10.112], [0.708, 6.215, 7.825], [5.024, 5.718, 10.104], [6.264, 10.997, 2.357], [9.692, 6.278, 1.04], [10.967, 9.313, 11.595]]}}, "run_times": ["a learned potential's quench at 0.5 K/ps in LAMMPS, 4 melts to a run, 4 runs (400 atoms): 7,089 to 7,245 s each on 4 vCPUs (Intel Xeon).", "a learned potential's quench of 6 small cells in LAMMPS (79 atoms): 246 s on 4 vCPUs (Intel Xeon).", "r²SCAN-D3 relaxation, 6 runs (79 to 82 atoms): 192 to 476 s each on 16 vCPUs (AMD EPYC, Intel Xeon).", "r²SCAN-D3 single point, 6 runs (79 to 82 atoms): 9 to 22 s each on 16 vCPUs (AMD EPYC, Intel Xeon).", "HSE06 single point, 6 runs (79 to 82 atoms): 30 to 93 s each on 16 vCPUs (AMD EPYC, Intel Xeon)."]}